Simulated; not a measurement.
{"solid": "ZrZn", "about": "A crystal that was calculated as a possible film or rival in conductors' atomic layer deposition. It may be unstable, or no solid at these temperatures. It was relaxed from a database's structure, with no shaking. No other forms were searched, so this needn't be the lowest or the usual one.", "method": "Plane-wave PAW DFT, with no Hubbard U or spin–orbit coupling. rev-vdW-DF2 made the structures, and the other functionals are single points on those. Each energy had a search for lower electronic states, and is extrapolated to no smearing. optB88-vdW is close kin to rev-vdW-DF2, so their agreement shows little, and RPBE has no dispersion, which leaves layered and molecular crystals strained or unbound. Every functional's thermal terms come from rev-vdW-DF2's harmonic phonons (by phonopy), at a fixed volume, with no electronic, magnetic or configurational entropy. Melting, sublimation and other changes of phase are ignored.", "lab_check": "This sort of solid hasn't been checked against measurements here.", "formation_in_eV_an_atom": {"from": "solid Zr and solid Zn", "static_energy": {"rev-vdW-DF2": -0.3, "r²SCAN+rVV10": -0.337, "optB88-vdW": -0.298, "RPBE": -0.273}, "agreement_on_that": "The methods agree on the sign, and range over 0.06 eV an atom, or 21% of their mean.", "enthalpy_at_298_K": {"rev-vdW-DF2": -0.299, "r²SCAN+rVV10": -0.336, "optB88-vdW": -0.297, "RPBE": -0.272}, "free_energy_at_200_°C": {"rev-vdW-DF2": -0.275, "r²SCAN+rVV10": -0.313, "optB88-vdW": -0.274, "RPBE": -0.249}, "free_energy_at_300_°C": {"rev-vdW-DF2": -0.27, "r²SCAN+rVV10": -0.308, "optB88-vdW": -0.269, "RPBE": -0.244}, "free_energy_at_400_°C": {"rev-vdW-DF2": -0.265, "r²SCAN+rVV10": -0.303, "optB88-vdW": -0.264, "RPBE": -0.239}}, "in_rev-vdW-DF2": {"space_group": "Pm-3m (221)", "volume_in_Å³_an_atom": 18.29, "shortest_distances_in_Å": {"Zn–Zn": 3.32, "Zn–Zr": 2.875, "Zr–Zr": 3.32}, "structure": {"cell": {"a_Å": 3.32, "b_Å": 3.32, "c_Å": 3.32, "alpha": 90.0, "beta": 90.0, "gamma": 90.0}, "fractional_positions": "Zr 0.5000 0.5000 0.5000; Zn 0.0000 0.0000 0.0000"}, "phonons": {"atoms_in_the_supercell": 24, "highest_in_cm⁻¹_with_no_LO–TO_splitting": 242, "zero_point_energy_in_eV_an_atom": 0.027, "entropy_at_298_K_in_J/K_a_mole_of_formula_units": 72.6}}, "run_times": ["rev-vdW-DF2 relaxation of a crystal (2 atoms): 6 s on 16 vCPUs (Intel Xeon).", "rev-vdW-DF2 single point, with a search for lower electronic states (2 atoms): 17 s on 16 vCPUs (Intel Xeon).", "r²SCAN+rVV10 single point, with a search for lower electronic states (2 atoms): 11 s on 16 vCPUs (AMD EPYC).", "optB88-vdW single point, with a search for lower electronic states (2 atoms): 7 s on 16 vCPUs (AMD EPYC).", "RPBE single point, with a search for lower electronic states (2 atoms): 9 s on 16 vCPUs (Intel Xeon).", "rev-vdW-DF2 forces for phonopy's finite displacements, in the DFT code (24 atoms): 55 s on 16 vCPUs (Intel Xeon)."]}